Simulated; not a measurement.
{"formula": "Fr2ZnF5", "space_group": "P4/mmm", "property": "magnetic ground state among collinear orders", "method": {"name": "r²SCAN", "program": "dft", "known_error": "On insulators without a U in our tests, it told rightly whether a magnet has a net moment or is an antiferromagnet in 124 of 135, missed measured ordered moments by 0.4 μB on average, and gave an order to 9 of 22 that really have none."}, "notes": ["The moments are spins alone, and a site's is that within a sphere whose radius is about 0.4 of its atom's shortest bond.", "A label such as F2 counts that element's sites, in the structure's order.", "The values with spin–orbit coupling rest on a further run, with no atom moved and the spins started along c. All the others leave it out.", "Nearly all the compounds of Fr from which the hull is built are copies of like elements' compounds, so a missing competing phase is likelier than usual.", "By the formula's charges, its anions' p bands have holes, which r²SCAN tends to spread too far. A real crystal would probably trap those, on single anions or between two, and so have a wider gap."], "caution": "Some of these results are doubtful; see the notes after them.", "values": {"magnetic_order": "antiferromagnetic", "kind_of_order_is_decided_in_this_method": false, "net_moment_μB_per_formula_unit": 0.0, "site_moments_μB": {"Zn": [0.3, -0.3], "F2": [0.17, -0.17]}, "with_spin_orbit": {"sizes_of_spin_moments_μB": {"Zn": 0.3, "F": {"from": 0.0, "to": 0.17}}}, "without_it_on_the_same_k_points": {"sizes_of_spin_moments_μB": {"Zn": 0.3, "F": {"from": 0.0, "to": 0.17}}}, "list_of_orders": [{"order": "the ground state's order (spins opposed in all of the Zn–Zn pairs at 4.24 Å and all at 6.54 Å)", "energy_meV_per_magnetic_atom": -0.7}, {"order": "spins opposed in all of the Zn–Zn pairs at 4.24 Å and half at 6.54 Å", "energy_meV_per_magnetic_atom": -0.5}, {"order": "spins opposed in all of the Zn–Zn pairs at 4.24 Å and none at 6.54 Å", "energy_meV_per_magnetic_atom": -0.3}, {"order": "spins opposed in none of the Zn–Zn pairs at 4.24 Å and all at 6.54 Å", "energy_meV_per_magnetic_atom": -0.1}, {"order": "parallel spins", "energy_meV_per_magnetic_atom": 0}]}, "structure": {"cell": {"a": 6.537, "c": 4.242}, "sites": [["Fr", "2e", 0, 0.5, 0.5], ["Zn", "1a", 0, 0, 0], ["F", "1b", 0, 0, 0.5], ["F", "4j", 0.2032, 0.2032, 0]], "relaxed_in": "r²SCAN", "starting_structure": "a guess, made by putting other elements into another crystal's structure, with its cell estimated from like compounds, by learned potentials and a fit to DFT's volumes"}, "ground_state": {"method": "r²SCAN", "program": "dft", "energy_above_hull_meV_per_atom": 0}, "notes_on_the_results": {"notes": ["By their coarse meshes of k-points, the list's energies can be several meV off.", "The magnetic order is undecided, since the lowest states are too close to rank with confidence. One of them has a net moment of 1.0 μB per formula unit, and the values are for another. Spins are opposed in all of the Zn–Zn pairs at 4.24 Å. The spins form alternating (111) layers, 3.1 Å apart. The pairs that F bridges at over 140° are Zn–F–Zn at 4.24 Å (180°), all opposed.", "This is the lowest state found from 11 collinear starts. The list's distances and energies, per Zn, are from rougher runs with fewer k-points, on the structure relaxed from parallel spins. With the full k-points, and relaxed only where that promised a gain, this state lies 0.8 meV per Zn below parallel spins. Relaxing this order promised next to no gain, so its structure is the one to which the parallel start relaxed. The gap depends on the order: in r²SCAN and on the same k-points, another state, with a net moment of 1.0 μB per formula unit, has no gap. The list leaves out further states, from +0.1 up."]}}